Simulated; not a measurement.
{"formula": "K4OsO4", "space_group": "I4/m", "property": "effective masses", "method": {"name": "r²SCAN without spin–orbit coupling or phonons, as the bare bands' conductivity masses, averaged over each edge's carriers at 300 K", "program": "The DFT code and BoltzTraP2 26.3.1"}, "notes": ["A carrier's mass is the harmonic mean over directions.", "The distance to the next band is the least at one k-point, among the states within 0.1 eV of the edge.", "The masses are averaged over magnetic domains.", "Spin–orbit coupling on its heavy atoms can change the masses markedly.", "The moments are held in their order, which a real crystal may have lost at 300 K. Another order, even of nearly the same energy, can halve or double a heavy mass.", "Values are capped at 50 mₑ. A heavier mass is only rough, and the interpolation's noise can make it far too light.", "The remaining notes are on the crystal's structure and ground state.", "With spin–orbit coupling a gap in r²SCAN is usually too narrow, so it needn't be nearer the real one than the gap without.", "The magnetic orders were compared without spin–orbit coupling, which is strong on Os, and can change which is lowest.", "r²SCAN can choose the wrong magnetic order, or give one to a crystal that really has none."], "caution": "Some of these results are doubtful; see the notes after them.", "values": {"electron_mass_mₑ": "over 50", "electron_masses_by_direction_mₑ": {"in the ab plane": "over 50", "along c": "over 50"}, "electron_density_of_states_mass_mₑ": 21, "effective_density_of_conduction_states_at_300_K_per_cm3": 2.4e+21, "distance_to_the_next_conduction_band_of_its_spin_eV": 0.56, "hole_mass_mₑ": "over 50", "hole_masses_by_direction_mₑ": {"in the ab plane": "over 50", "along c": "over 50"}, "hole_density_of_states_mass_mₑ": 35, "effective_density_of_valence_states_at_300_K_per_cm3": 5.3e+21, "distance_to_the_next_valence_band_of_its_spin_eV": 0.0}, "structure": {"cell": {"a": 7.76, "c": 5.413}, "sites": [["K", "8h", 0.2062, 0.4105, 0], ["Os", "2a", 0, 0, 0], ["O", "8h", 0.0745, 0.767, 0]], "relaxed_in": "r²SCAN", "starting_structure": "a guess, made by putting other elements into another crystal's structure, and relaxing or resizing it with learned potentials"}, "ground_state": {"method": "r²SCAN", "program": "dft", "energy_above_hull_meV_per_atom": 0, "magnetic_order": "antiferromagnetic"}, "notes_on_the_results": {"notes": ["Electrons: 62 mₑ in the ab plane and 410 along c, with a harmonic mean of 86. Their density-of-states mass, with all bands and valleys, is 20.7 mₑ. At the edge's own wavevector, the next band of its spin lies 0.59 eV higher. Among the states within 0.1 eV of the edge, that vertical distance falls to about 0.56 eV.", "Holes: 86 mₑ in the ab plane and 370 along c, with a harmonic mean of 120. Their density-of-states mass, with all bands and valleys, is 35.5 mₑ. At the edge's own wavevector, the next band of its spin lies 0.06 eV lower. Among the states within 0.1 eV of the edge, that vertical distance falls to zero.", "The gap of these bands, 1.07 eV, is well under HSE06's, 2.31, so their edges may be other states than the real ones, or have other shapes.", "The magnetic cell is twice as large as the crystal's primitive cell. That folds the bands, so the next band can be the same one, brought from another wavevector.", "A check of the slopes at some points suggests that the interpolation makes the holes about 13% too heavy.", "The remaining notes are on the crystal's structure and ground state.", "Without a U, the gap in r²SCAN of a compound with moments on an open d shell can be several times too narrow."], "on_the_method": {"known_error": "We have no test on magnets or on bands as narrow as its electrons' and holes', whose masses depend strongly on the functional, and whose real carriers often hop as small polarons."}}, "run_times": {"this_property": ["r²SCAN single point with band energies, 5 runs (18 atoms, 128 k-points, spin-polarised): from 31 s (bands at 40 k-points) to 95 s (bands at 320 k-points) on 16 vCPUs (Intel Xeon), summing to 4.8 min.", "BoltzTraP2, band interpolation and Boltzmann transport (18 atoms, 6 bands, 99 irreducible k-points): 3 s on 4 vCPUs (AMD EPYC).", "Together these used 77 vCPU-minutes."]}}